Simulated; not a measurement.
{"formula": "SrCuAtO6", "space_group": "P312", "property": "magnetic ground state among collinear orders", "method": {"name": "r²SCAN", "program": "dft", "known_error": "On insulators without a U in our tests, it told rightly whether a magnet has a net moment or is an antiferromagnet in 124 of 135, missed measured ordered moments by 0.4 μB on average, and gave an order to 9 of 22 that really have none."}, "notes": ["The moments are spins alone, and a site's is that within a sphere whose radius is about 0.4 of its atom's shortest bond.", "The values with spin–orbit coupling rest on a further run, with no atom moved and the spins started along c. All the others leave it out.", "Nearly all the compounds of At from which the hull is built are copies of like elements' compounds, so a missing competing phase is likelier than usual.", "Spin–orbit coupling, left out unless a result names it, is strong in At. In our r²SCAN tests it raised four astatides' formation energies by 0.2 eV per At atom, lowered KAtF₄'s by as much, and narrowed the astatides' gaps by up to 0.9 eV."], "caution": "Some of these results are doubtful; see the notes after them.", "structure": {"cell": {"a": 5.238, "c": 5.441}, "sites": [["Sr", "1a", 0, 0, 0], ["Cu", "1d", "1/3", "2/3", 0.5], ["At", "1f", "2/3", "1/3", 0.5], ["O", "6l", 0.0017, 0.3767, 0.7061]], "relaxed_in": "r²SCAN", "starting_structure": "a guess, made by putting other elements into another crystal's structure, with its cell estimated from like compounds, by learned potentials and a fit to DFT's volumes"}, "values": {"magnetic_order": "antiferromagnetic", "kind_of_order_is_decided_in_this_method": true, "net_moment_μB_per_formula_unit": 0.0, "site_moments_μB": {"Cu": [1.02, -1.02], "O": [0.17, -0.17, 0.13, -0.13]}, "with_spin_orbit": {"sizes_of_spin_moments_μB": {"Cu": 1.01, "O": 0.15}}, "without_it_on_the_same_k_points": {"sizes_of_spin_moments_μB": {"Cu": 1.02, "O": 0.15}}, "list_of_orders": [{"order": "the ground state's order (spins opposed in 2/3 of the Cu–Cu pairs at 5.24 Å and all at 5.44 Å)", "energy_meV_per_magnetic_atom": -4.6}, {"order": "spins opposed in 2/3 of the Cu–Cu pairs at 5.24 Å and none at 5.44 Å", "energy_meV_per_magnetic_atom": -4.5}, {"order": "spins opposed in none of the Cu–Cu pairs at 5.24 Å and all at 5.44 Å", "energy_meV_per_magnetic_atom": -0.5}, {"order": "parallel spins", "energy_meV_per_magnetic_atom": 0}]}, "ground_state": {"method": "r²SCAN", "program": "dft", "energy_above_hull_meV_per_atom": 108}, "notes_on_the_results": {"notes": ["By their coarse meshes of k-points, the list's energies can be several meV off.", "Spins are opposed in 2/3 of the Cu–Cu pairs at 5.24 Å and in all at 5.44 Å. The spins form alternating (101) layers, 3.5 Å apart.", "This is the lowest state found from five collinear starts. The list's distances and energies, per Cu, are from rougher runs with fewer k-points, on the structure relaxed from parallel spins. With the full k-points, and relaxed only where that promised a gain, this state lies 4.6 meV per Cu below parallel spins. Relaxing this order promised next to no gain, so its structure is the one to which the parallel start relaxed. The list leaves out the state without moments, which lies at +709.", "Without a U, the gap in r²SCAN of a compound with moments on an open d shell can be several times too narrow."]}}